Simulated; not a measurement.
{"material": "amorphous Si₄₉Ta₃₃Sc₁₈ oxide", "family": "silicate, aluminate and oxynitride glasses", "design": {"Al": 0, "Mg": 0, "Sr": 0, "La": 0, "Y": 0, "Sc": 18, "Ta": 33, "Ti": 0, "nitrogen": 0}, "nominal_atomic_percent": {"Si": 15.94, "Ta": 10.73, "Sc": 5.85, "O": 67.48}, "method": "One small cell of this glass, which a learned potential quenched from the melt. r²SCAN in the DFT code relaxed the atoms without spin, in a cell whose volume the potential had set, and HSE06 was run on the result. A gap lies between a cell's highest filled and lowest empty levels at Γ, so tail and defect states count. The formation energy is from the elements' crystals and O₂ and N₂ molecules, with no correction. The quench is many orders of magnitude faster than any real melt's, and the glass has no hydrogen or pores, so a deposited film may be denser or lighter. This composition may crystallise or unmix when it is really melted.", "check_against_measurements": "None of these values has been checked against measurements.", "atoms_in_the_cell": {"O": 52, "Sc": 4, "Si": 13, "Ta": 8}, "shows_crystalline_order": false, "formation_energy_ev_per_atom": -3.021, "r2scan_gap_ev": 3.94, "hse06_gap_ev": 5.091, "relaxation": {"converged": true, "steps": 9, "energy_change_ev": -0.215, "largest_force_left_ev_per_angstrom": 0.022}, "structure_from_the_learned_potential": {"cubic_cell_side_angstrom": 10.485, "positions_angstrom": {"O": [[2.026, 2.341, 2.026], [3.894, 7.207, 5.393], [5.425, 5.153, 4.635], [2.559, 3.713, 4.137], [3.946, 4.515, 7.819], [8.82, 7.356, 9.218], [1.506, 10.085, 1.44], [9.59, 9.159, 1.808], [5.995, 5.003, 9.38], [0.411, 8.946, 9.925], [5.838, 6.145, 6.99], [4.308, 3.577, 1.991], [10.206, 5.435, 2.328], [3.649, 0.701, 8.044], [2.204, 5.071, 1.837], [7.006, 10.147, 6.038], [4.337, 10.003, 5.821], [4.12, 2.723, 9.922], [9.363, 5.403, 6.748], [8.961, 8.509, 5.503], [7.704, 5.983, 1.717], [8.478, 3.503, 2.052], [6.523, 2.303, 3.431], [3.411, 9.458, 3.375], [9.917, 9.513, 7.661], [0.18, 1.158, 6.332], [1.87, 9.465, 6.687], [7.792, 3.393, 6.089], [9.826, 0.105, 4.082], [8.451, 5.094, 4.195], [5.587, 9.284, 8.32], [5.985, 7.841, 10.466], [4.309, 1.006, 1.531], [1.148, 1.04, 9.224], [0.564, 5.484, 10.274], [10.364, 3.565, 5.159], [0.304, 3.692, 8.227], [6.432, 7.682, 5.025], [4.925, 2.169, 6.203], [7.55, 9.44, 3.511], [8.303, 0.935, 1.964], [5.99, 1.803, 8.308], [2.341, 2.677, 6.859], [4.21, 6.979, 8.791], [3.535, 9.138, 9.965], [0.511, 7.074, 8.059], [8.754, 1.874, 8.945], [2.032, 0.984, 4.294], [1.143, 7.451, 1.472], [6.427, 2.474, 0.773], [8.497, 4.732, 9.46], [1.137, 8.573, 4.582]], "Sc": [[7.308, 6.411, 10.342], [7.196, 3.121, 9.318], [6.088, 3.345, 5.016], [2.227, 9.894, 8.751]], "Si": [[7.443, 2.28, 2.14], [2.754, 3.727, 2.503], [8.972, 4.368, 5.567], [5.404, 6.514, 5.459], [0.504, 8.863, 1.083], [4.842, 8.349, 9.479], [8.665, 5.046, 2.572], [10.054, 8.255, 8.673], [0.894, 5.849, 1.321], [7.451, 8.911, 5.04], [4.743, 2.447, 0.901], [8.833, 10.166, 2.847], [4.987, 5.668, 8.286]], "Ta": [[5.537, 0.239, 7.11], [10.029, 5.422, 8.595], [10.41, 1.854, 8.159], [2.715, 0.53, 2.481], [3.003, 8.843, 5.141], [4.032, 2.589, 7.95], [1.479, 2.554, 5.236], [0.007, 9.644, 5.694]]}}, "structure_relaxed_by_dft": {"cubic_cell_side_angstrom": 10.485, "positions_angstrom": {"O": [[2.036, 2.335, 2.032], [3.9, 7.223, 5.41], [5.437, 5.155, 4.691], [2.554, 3.721, 4.099], [4.046, 4.473, 7.768], [8.822, 7.334, 9.177], [1.448, 10.077, 1.468], [9.539, 9.133, 1.815], [6.012, 5.024, 9.399], [0.371, 8.933, 9.952], [5.844, 6.213, 7.039], [4.309, 3.55, 1.969], [10.27, 5.324, 2.359], [3.667, 0.676, 8.05], [2.25, 5.075, 1.762], [7.031, 10.124, 6.098], [4.391, 9.969, 5.846], [4.13, 2.712, 9.903], [9.374, 5.401, 6.727], [8.992, 8.511, 5.515], [7.801, 6.036, 1.7], [8.45, 3.511, 2.0], [6.522, 2.306, 3.432], [3.43, 9.518, 3.402], [9.963, 9.558, 7.682], [0.195, 1.168, 6.316], [1.919, 9.468, 6.693], [7.802, 3.403, 6.094], [9.821, 0.097, 4.079], [8.431, 5.048, 4.167], [5.529, 9.257, 8.347], [5.952, 7.841, 10.484], [4.263, 0.976, 1.493], [1.121, 1.086, 9.218], [0.513, 5.529, 10.266], [10.364, 3.546, 5.145], [0.278, 3.687, 8.218], [6.451, 7.685, 5.046], [4.937, 2.14, 6.225], [7.538, 9.463, 3.545], [8.308, 0.933, 1.97], [5.988, 1.833, 8.317], [2.338, 2.697, 6.848], [4.154, 6.939, 8.827], [3.465, 9.127, 9.952], [0.5, 7.106, 8.037], [8.727, 1.869, 8.913], [2.039, 1.015, 4.287], [1.096, 7.432, 1.514], [6.418, 2.437, 0.766], [8.49, 4.751, 9.436], [1.15, 8.61, 4.586]], "Sc": [[7.317, 6.439, 10.35], [7.227, 3.15, 9.304], [6.11, 3.343, 5.038], [2.197, 9.937, 8.718]], "Si": [[7.432, 2.279, 2.142], [2.762, 3.732, 2.463], [8.976, 4.369, 5.549], [5.419, 6.522, 5.497], [0.462, 8.837, 1.096], [4.774, 8.303, 9.517], [8.695, 5.034, 2.552], [10.046, 8.271, 8.666], [0.893, 5.83, 1.311], [7.471, 8.912, 5.065], [4.741, 2.418, 0.88], [8.819, 10.164, 2.854], [4.994, 5.666, 8.308]], "Ta": [[5.553, 0.201, 7.16], [10.018, 5.453, 8.569], [10.384, 1.863, 8.136], [2.684, 0.525, 2.46], [3.035, 8.862, 5.154], [4.043, 2.564, 7.932], [1.497, 2.586, 5.222], [0.02, 9.66, 5.677]]}}, "run_times": ["a learned potential's quench at 7 K/ps in LAMMPS, 4 melts to a run, 4 runs (396 to 400 atoms): 2,416 to 2,494 s each on 4 vCPUs (Intel Xeon).", "a learned potential's quench of 6 small cells in LAMMPS (83 atoms): 273 s on 4 vCPUs (AMD EPYC).", "r²SCAN relaxation, 6 runs (77 to 83 atoms): 33 to 116 s each on 16 vCPUs (AMD EPYC, Intel Xeon).", "r²SCAN single point, 6 runs (77 to 83 atoms): 7 to 15 s each on 16 vCPUs (AMD EPYC).", "HSE06 single point, 6 runs (77 to 83 atoms): 14 to 21 s each on 16 vCPUs (AMD EPYC)."]}